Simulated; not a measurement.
{"formula": "TiMnAl2", "space_group": "Cmcm", "property": "plasma frequency and Fermi velocity", "method": {"name": "r²SCAN", "program": "The DFT code and BoltzTraP2 26.3.1", "known_error": "In our tests on 28 metals, its plasma frequencies missed the measured ones by 13% in the median and were mostly too high, most of all in the magnets Fe and FeSn, at 1.7 and 2.6 times the measured."}, "notes": ["BoltzTraP2 interpolated the bands from 701 irreducible k-points. The sums over the Fermi surface are at 300 K, without spin–orbit coupling. The plasma frequency is Drude's, unscreened. All electrons are taken to have one mean free path λ, which isn't calculated. Correlations that make electrons heavier are left out.", "These are the figures of the magnetic order that is given, and can change much with that order.", "The remaining notes are on the crystal's structure and ground state.", "r²SCAN can give a metal moments that are too large, or that the real one lacks, and can choose the wrong order."], "values": {"plasma_frequency_eV": 2.89, "rms_fermi_velocity_1e5_m_per_s": 3.95, "resistivity_times_mean_free_path_1e-16_ohm_m2": 26.2, "lowest_plasma_frequency_eV": 1.96, "highest_plasma_frequency_eV": 3.44, "resistivity_times_mean_free_path_along_best_axis_1e-16_ohm_m2": 19.1, "resistivity_times_mean_free_path_along_worst_axis_1e-16_ohm_m2": 51.9, "spin_polarisation_of_current_percent": 23}, "structure": {"cell": {"a": 4.07, "b": 9.538, "c": 6.47}, "sites": [["Ti", "4c", 0, 0.0768, 0.25], ["Mn", "4c", 0, 0.7929, 0.25], ["Al", "8f", 0, 0.3692, 0.0494]], "relaxed_in": "r²SCAN", "starting_structure": "a guess, made by putting other elements into a known structure and scaling its cell"}, "ground_state": {"method": "r²SCAN", "program": "dft", "energy_above_hull_meV_per_atom": 149, "magnetic_order": "ferrimagnetic"}, "notes_on_the_results": {"notes": ["The plasma frequency is 3.44 eV along b, 3.07 along a and 1.96 along c, with a root mean square of 2.89.", "The resistivity times λ is 19.1 × 10⁻¹⁶ Ω m² along b, 23.2 along a and 51.9 along c, with a harmonic mean of 26.2.", "The mean plasma frequency is 2.27 eV for the majority spin and 1.79 eV for the minority spin, which add in squares. In these sums the two spins have 0.12 and 0.21 states per eV and atom, with root-mean-square velocities of 5.17 and 3.06 × 10⁵ m/s. With one relaxation time, the current's spin polarisation is 23%, in favour of the majority spin."]}, "run_times": {"this_property": ["r²SCAN single point with band energies, 5 runs (8 atoms, 800 k-points, spin-polarised): from 8 s (bands at 108 k-points) to 31 s (bands at 701 k-points) on 16 vCPUs, summing to 85 s.", "BoltzTraP2, band interpolation and Boltzmann transport, 3 runs (8 atoms): from 8 s (11 bands, 108 irreducible k-points) to 10 s (12 bands, 701 irreducible k-points) on 4 vCPUs (Intel Xeon), summing to 26 s.", "Together these used 24 vCPU-minutes."]}}